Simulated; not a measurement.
{"material": "TaPd2", "structure_type": "space group Immm", "space_group": "Immm (71)", "method": "Plane-wave PAW DFT, on a perfect, fully ordered crystal. r²SCAN, PBEsol and RPBE each relaxed it at 0 K within its space group, and searched its primitive cell for a lower electronic or magnetic state. Each keeps its own lattice. The main method is r²SCAN, whose lattice and moments any further method takes, with no such search. Spin–orbit coupling is left out unless it's named. The values are thermal means at 295 K over the interpolated bands' Fermi surface, of both spins. ρλ is the resistivity times the mean free path if every state has the same path, and at equal specularity and reflection a lower one usually means that walls and grain boundaries cost less. Its mean is that of the mean conductivity. The ballistic conductance is per area of the named plane. Sheets are counted in the double-zone scheme where the space group sticks bands together. These values have no lab check of their own.", "conventional_cell_by_method": {"r²SCAN": {"a_A": 2.881, "b_A": 3.8335, "c_A": 8.4477}, "PBEsol": {"a_A": 2.848, "b_A": 3.8399, "c_A": 8.3801}, "RPBE": {"a_A": 2.9252, "b_A": 3.8842, "c_A": 8.5674}}, "primitive_cell_in_r²SCAN": {"vectors_A": [[-1.4405, 1.9168, 4.2238], [1.4405, -1.9168, 4.2238], [1.4405, 1.9168, -4.2238]], "fractional_sites": [["Ta", 0.0, 0.0, 0.0], ["Pd", 0.3349, 0.3349, 0.0], ["Pd", 0.6651, 0.6651, 0.0]]}, "by_method": {"r²SCAN": {"rho_lambda_1e-16_ohm_m2": {"along a": 7.2, "along b": 8.12, "along c": 19.1, "mean": 9.54}, "ballistic_conductance_1e15_S_m2": {"(001)": 0.496, "(100)": 0.921, "(010)": 0.892, "(110)": 0.905, "(101)": 0.906, "(011)": 0.839, "(111)": 0.885, "mean over all planes": 0.786}, "area_of_both_spins_per_A2": 32.0, "mean_speed_1e5_m_s": 6.02, "states_per_eV_and_atom": 0.577}, "PBEsol": {"rho_lambda_1e-16_ohm_m2": {"along a": 6.67, "along b": 7.95, "along c": 19.1, "mean": 9.15}, "ballistic_conductance_1e15_S_m2": {"(001)": 0.51, "(100)": 0.981, "(010)": 0.919, "(110)": 0.958, "(101)": 0.96, "(011)": 0.86, "(111)": 0.935, "mean over all planes": 0.82}, "area_of_both_spins_per_A2": 33.4, "mean_speed_1e5_m_s": 5.9, "states_per_eV_and_atom": 0.591}, "RPBE": {"rho_lambda_1e-16_ohm_m2": {"along a": 7.44, "along b": 8.44, "along c": 19.6, "mean": 9.87}, "ballistic_conductance_1e15_S_m2": {"(001)": 0.481, "(100)": 0.891, "(010)": 0.859, "(110)": 0.874, "(101)": 0.877, "(011)": 0.808, "(111)": 0.855, "mean over all planes": 0.76}, "area_of_both_spins_per_A2": 31.0, "mean_speed_1e5_m_s": 5.5, "states_per_eV_and_atom": 0.634}, "r²SCAN with spin–orbit coupling": {"rho_lambda_1e-16_ohm_m2": {"along a": 7.29, "along b": 8.13, "along c": 20.5, "mean": 9.72}, "ballistic_conductance_1e15_S_m2": {"(001)": 0.468, "(100)": 0.906, "(010)": 0.886, "(110)": 0.893, "(101)": 0.891, "(011)": 0.83, "(111)": 0.873, "mean over all planes": 0.772}, "area_of_both_spins_per_A2": 31.5, "mean_speed_1e5_m_s": 5.91, "states_per_eV_and_atom": 0.573}, "LAK": {"rho_lambda_1e-16_ohm_m2": {"along a": 7.3, "along b": 8.23, "along c": 19.1, "mean": 9.65}, "ballistic_conductance_1e15_S_m2": {"(001)": 0.493, "(100)": 0.911, "(010)": 0.881, "(110)": 0.893, "(101)": 0.896, "(011)": 0.829, "(111)": 0.873, "mean over all planes": 0.777}, "area_of_both_spins_per_A2": 31.7, "mean_speed_1e5_m_s": 6.07, "states_per_eV_and_atom": 0.563}, "TASK": {"rho_lambda_1e-16_ohm_m2": {"along a": 7.46, "along b": 8.18, "along c": 18.5, "mean": 9.67}, "ballistic_conductance_1e15_S_m2": {"(001)": 0.501, "(100)": 0.897, "(010)": 0.882, "(110)": 0.883, "(101)": 0.885, "(011)": 0.832, "(111)": 0.865, "mean over all planes": 0.776}, "area_of_both_spins_per_A2": 31.6, "mean_speed_1e5_m_s": 6.44, "states_per_eV_and_atom": 0.532}, "HSE06": {"rho_lambda_1e-16_ohm_m2": {"along a": 7.39, "along b": 8.22, "along c": 18.7, "mean": 9.66}, "ballistic_conductance_1e15_S_m2": {"(001)": 0.497, "(100)": 0.904, "(010)": 0.879, "(110)": 0.888, "(101)": 0.889, "(011)": 0.828, "(111)": 0.869, "mean over all planes": 0.776}, "area_of_both_spins_per_A2": 31.6, "mean_speed_1e5_m_s": 7.04, "states_per_eV_and_atom": 0.484}}, "mean_rho_lambda": {"range_across_methods_as_percent_of_their_mean": 7.5, "over_copper's_in_the_same_functional": {"r²SCAN": 1.45, "PBEsol": 1.4, "RPBE": 1.43, "r²SCAN with spin–orbit coupling": 1.48, "LAK": 1.46, "TASK": 1.47, "HSE06": 1.47}}, "sheets_in_r²SCAN_at_0_K_with_at_least_1_percent_of_the_area": [{"copies": 1, "form": "open", "percent_of_the_area": 51.0, "mean_speed_1e5_m_s": 6.3}, {"copies": 1, "form": "open", "percent_of_the_area": 29.0, "mean_speed_1e5_m_s": 4.71}, {"copies": 1, "form": "open", "percent_of_the_area": 20.0, "mean_speed_1e5_m_s": 7.02}], "percent_of_the_projected_states_within_0.1_eV_of_the_Fermi_level_in_r²SCAN": {"Ta s": 4, "Ta p": 3, "Ta d": 56, "Pd s": 4, "Pd p": 7, "Pd d": 27}, "run_times": ["r²SCAN relaxation of the crystal, with a search for lower electronic states, in the DFT code (3 atoms): 540 s on 32 vCPUs (Intel Xeon).", "PBEsol relaxation of the crystal, with a search for lower electronic states, in the DFT code (3 atoms): 476 s on 32 vCPUs (AMD EPYC).", "RPBE relaxation of the crystal, with a search for lower electronic states, in the DFT code (3 atoms): 753 s on 32 vCPUs (AMD EPYC).", "r²SCAN Fermi surface, in the DFT code (3 atoms): 79 s on 16 vCPUs (Intel Xeon 6975P-C).", "PBEsol Fermi surface, in the DFT code (3 atoms): 31 s on 16 vCPUs (Intel Xeon 6975P-C).", "RPBE Fermi surface, in the DFT code (3 atoms): 31 s on 16 vCPUs (Intel Xeon 6975P-C).", "r²SCAN with spin–orbit coupling Fermi surface, in the DFT code (3 atoms): 120 s on 16 vCPUs (Intel Xeon 6975P-C).", "LAK Fermi surface, in the DFT code (3 atoms): 36 s on 16 vCPUs (AMD EPYC).", "TASK Fermi surface, in the DFT code (3 atoms): 32 s on 16 vCPUs (AMD EPYC).", "HSE06 Fermi surface, in the DFT code (3 atoms): 165 s on 16 vCPUs (AMD EPYC 9755)."]}